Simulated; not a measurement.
{"property": "nucleation of a metal on a surface: a small cluster, flat against heaped", "metal": "Au", "atoms": 5, "substrate": "bare GaAs(110)", "series": ["Au clusters on bare GaAs(110), by the number of atoms", "Clusters of 5 atoms on bare GaAs(110), by the metal", "Clusters of 5 Au atoms, by the substrate"], "slab": "The slab was cut from the bulk crystal, with 5 atomic layers and a bare, relaxed back. The lowest 2 are held. Its cell has 60 atoms.", "method": "Plane-wave PAW DFT, with a dipole correction, a 2×2 k-mesh shifted off Γ and 0.03 eV of Gaussian smearing, from which the energies are extrapolated to none. r²SCAN+rVV10 (cutoff 450 eV) chose the structures. PBEsol (420 eV) and rev-vdW-DF2 (420 eV) relaxed those again wherever they give a value, with no wider search. All are on r²SCAN+rVV10's lattice. In the DFT code each final energy had a search for lower electronic states with collinear spins, which doesn't try every magnetic order. There is no spin–orbit, zero-point or thermal term, and no vibrations were calculated. The free atom is in each method's lowest state, which needn't be the real atom's.", "search": "The learned potentials PET-MAD-S v1.6.0 and PET-OMat-S v1.0.0 (with D3) and a third one relaxed 470 random, grown and altered starts, and any that split or came within 4.3 Å of its periodic image was dropped. r²SCAN+rVV10 at 450 eV on a 1×1 k-mesh shifted off Γ began to relax 23 of their low structures, and went on with 8, of which 4 had the full settings. A potential also chose some of the relaxations' steps, but every structure here ends on DFT's own forces (at most 0.06 eV/Å, or 0.08 in the other relaxed methods).", "definitions": "A cluster is heaped if an atom sits on top of others, or stands over 1.2 Å above one and clearly further from the slab, so an upright one counts. Any other is called flat, and can be tilted, puckered or even three-dimensional. Either may be a saddle. One under which a bond of the slab has parted counts apart, as reacted. Reactions, alloying and defects weren't searched for. But for their difference, the energies are of the lower of flat and heaped, and a positive binding is a gain.", "known_errors": "This method missed our own marks against measurements. In r²SCAN+rVV10, dimers' binding on metals had a median error of 47% (0.09 eV; always guessing the measured median gives 34%), too strong in 6 of 14, with the right sign in 10 of 11 changes over 0.1 eV. Lone atoms' binding, nearly all on metals, had a median error of 26% (0.53 eV; always guessing the measured median gives 15%), too strong in 21 of 26, with the right sign in 48 of 62 changes over 0.1 eV. Whether the flat cluster of six is the lower gave the observed wetting in 50 of 59 pairs, and wrongly said 'wets' in 9 and 'does not wet' in 0, while guessing that metals alone are wetted gets 50. No nitride, silica or passivated face was among these. A search of twice the effort from another seed, on 25 random pairs of this sort, ended over 0.1 eV lower for 8 of 129 structures and as much higher for 1 (by at most 1.2 eV, or 11% of that one's binding against free atoms). It found 6 forms that the first hadn't, and missed 3. With a denser mesh (and a metal one layer thicker) or a wider sheet, the binding per atom of 12 clusters of four against free atoms moved by at most 0.09 eV (2%). Heaped less flat moved by at most 0.11 eV (10% of its mean size), but for one case whose new search missed the lowest heap, by 2.0 eV.", "doubts": ["Some of these results are doubtful; see the notes after them."], "note": "Its flat form's atoms differ in height by 0.9 Å, so that form isn't a level layer.", "energies_eV": {"heaped less flat, for the whole cluster (positive if flat is lower)": {"r²SCAN+rVV10": 0.46, "PBEsol": 0.26, "rev-vdW-DF2": 0.35}, "binding per atom, against lone adatoms": {"r²SCAN+rVV10": 0.58, "PBEsol": 0.54, "rev-vdW-DF2": 0.48}, "binding of the last atom, against a lone adatom": {"r²SCAN+rVV10": 0.53, "PBEsol": 0.45, "rev-vdW-DF2": 0.43}, "energy per atom over the bulk metal": {"r²SCAN+rVV10": 0.77, "PBEsol": 0.69, "rev-vdW-DF2": 0.64}, "binding per atom, against free atoms": {"r²SCAN+rVV10": 3.05, "PBEsol": 3.04, "rev-vdW-DF2": 2.73}, "binding against two clusters, of 3 and 2 atoms": {"r²SCAN+rVV10": 0.2, "PBEsol": -0.25, "rev-vdW-DF2": -0.03}}, "agreement_on_the_sign": {"heaped less flat, for the whole cluster (positive if flat is lower)": "all 3 methods agree", "binding per atom, against lone adatoms": "all 3 methods agree"}, "structures_in_r²SCAN+rVV10": {"surface_cell_ang": [[11.98, 0.0], [0.0, 11.3]], "flat": {"shape": "planar", "raised_atoms": 0, "distances_between_neighbours_ang": [2.64, 2.65, 2.68, 2.69, 2.82, 2.82, 2.87], "each_atom's_nearest_in_the_slab_ang": ["Ga 2.55", "As 2.40", "Ga 2.55", "As 2.43", "As 2.44"], "heights_over_the_clean_slab's_highest_atom_but_H_ang": [2.02, 1.25, 2.03, 1.11, 1.1], "largest_move_of_a_slab_atom_but_H_ang": 0.79, "bader_charge_e": -0.69, "atoms'_Hirshfeld_moments_muB": [0.0, 0.0, 0.0, 0.0, 0.0], "moment_of_the_cell_muB": 1.0, "highest_filled_and_lowest_empty_level_on_the_mesh_from_the_vacuum_eV": [-4.86, -4.1], "binding_within_the_cluster_lifted_off_and_frozen_eV": 9.02, "binding_of_that_frozen_cluster_to_the_slab_eV": 6.22, "distance_to_its_periodic_image_ang": 6.4, "atoms_from_its_middle_ang": ["Au -1.43 1.26 0.52", "Au -0.01 -0.88 -0.25", "Au 1.44 1.24 0.53", "Au 2.81 -0.82 -0.40", "Au -2.82 -0.80 -0.40"], "nearest_slab_atoms_ang": ["As 0.00 -2.78 -1.72", "As 4.00 -2.56 -1.60", "As -4.01 -2.55 -1.60", "Ga 1.99 1.81 -1.90", "Ga -2.01 1.81 -1.90", "As -0.01 3.19 -1.53"]}, "heaped": {"shape": "three-dimensional", "raised_atoms": 1, "distances_between_neighbours_ang": [2.61, 2.7, 2.74, 2.76, 2.81, 2.87, 2.9, 2.95], "each_atom's_nearest_in_the_slab_ang": ["As 2.38", "Ga 2.57, As 2.63", "Ga 2.58, As 2.63", "Ga 2.56, As 2.58, Ga 2.69", "Ga 4.21"], "heights_over_the_clean_slab's_highest_atom_but_H_ang": [1.74, 1.07, 1.01, 1.18, 3.46], "largest_move_of_a_slab_atom_but_H_ang": 0.47, "bader_charge_e": -0.81, "atoms'_Hirshfeld_moments_muB": [0.1, 0.1, 0.0, 0.1, 0.2], "moment_of_the_cell_muB": 1.0, "highest_filled_and_lowest_empty_level_on_the_mesh_from_the_vacuum_eV": [-4.73, -4.48], "binding_within_the_cluster_lifted_off_and_frozen_eV": 8.16, "binding_of_that_frozen_cluster_to_the_slab_eV": 6.61, "distance_to_its_periodic_image_ang": 7.0, "atoms_from_its_middle_ang": ["Au -0.16 -1.37 0.05", "Au 2.31 -0.06 -0.62", "Au -2.69 -0.15 -0.68", "Au -0.32 1.27 -0.51", "Au 0.87 0.31 1.76"], "nearest_slab_atoms_ang": ["As -0.29 -2.52 -2.03", "Ga -2.30 2.06 -1.94", "Ga 1.81 2.08 -1.94", "As -0.20 3.61 -1.58", "As 3.61 -2.09 -1.68", "As -4.16 -2.10 -1.67", "As -2.25 0.56 -3.92", "As 1.71 0.55 -3.91"]}}, "lone_adatom": {"binding_against_the_free_atom_eV": {"r²SCAN+rVV10": 2.47, "PBEsol": 2.51, "rev-vdW-DF2": 2.25}, "in_r²SCAN+rVV10": {"each_atom's_nearest_in_the_slab_ang": ["As 2.51, Ga 2.53"], "heights_over_the_clean_slab's_highest_atom_but_H_ang": [0.71], "largest_move_of_a_slab_atom_but_H_ang": 0.42, "bader_charge_e": -0.29, "atoms'_Hirshfeld_moments_muB": [0.3], "moment_of_the_cell_muB": 1.0, "highest_filled_and_lowest_empty_level_on_the_mesh_from_the_vacuum_eV": [-5.21, -4.7]}}, "free_atom's_unpaired_electrons": {"r²SCAN+rVV10": 1.0, "PBEsol": 1.0, "rev-vdW-DF2": 1.0, "HSE06+D3(BJ)": 1.0}, "bulk_metal_cohesive_energy_eV": {"r²SCAN+rVV10": 3.82, "PBEsol": 3.73, "rev-vdW-DF2": 3.37}, "clean_slab_in_r²SCAN+rVV10": {"band_edges_from_the_vacuum_on_a_2x2_mesh_through_Gamma_eV": [-5.17, -4.16]}, "other_runs": "Those of the lone adatom, the clean slab and the other references are in this pair's record of two atoms, and each smaller cluster's in its own.", "notes_on_the_results": {"doubts": ["Under the flat cluster, a slab atom over 4.5 Å away moved by 0.8 Å, so its energy may include a change of the surface itself.", "With 5 Au a learned potential gave a lower structure that came too near its periodic image, such as an endless chain, so a larger cell may hold a lower and longer shape."]}, "run_times": ["relaxations with a learned potential, and not DFT, 5 runs (65 atoms): 1 to 8 s each on one shared H100.", "search for a cluster's structures on the learned potential PET-MAD-S v1.6.0 (65 atoms): 435 s on 8 vCPUs (AMD EPYC).", "search for a cluster's structures on the learned potential PET-OMat-S v1.0.0 (65 atoms): 391 s on 8 vCPUs (AMD EPYC).", "r²SCAN+rVV10 points of a first look at a cluster, in the DFT code, 10 runs (65 atoms): 95 to 510 s each on 8 vCPUs (AMD EPYC, AMD EPYC 9755, Intel Xeon).", "r²SCAN+rVV10 points of a first look at a cluster (first steps chosen on PET-OMat-S v1.0.0, corrected to them), in the DFT code, 8 runs (65 atoms): 127 to 310 s each on 8 vCPUs (AMD EPYC, AMD EPYC 9755).", "r²SCAN+rVV10 points of a first look at a cluster (first steps chosen on PET-MAD-S v1.6.0, corrected to them), in the DFT code, 5 runs (65 atoms): 153 to 313 s each on 8 vCPUs (AMD EPYC, AMD EPYC 9755, Intel Xeon).", "r²SCAN+rVV10 points that relax a cluster (first steps chosen on PET-MAD-S v1.6.0, corrected to them), in the DFT code (65 atoms): 356 s on 8 vCPUs (AMD EPYC 9755).", "r²SCAN+rVV10 points that relax a cluster (first steps chosen on PET-OMat-S v1.0.0, corrected to them), in the DFT code, 2 runs (65 atoms): 90 to 290 s each on 8 vCPUs (AMD EPYC 9755).", "r²SCAN+rVV10 points that relax a cluster, in the DFT code (65 atoms): 88 s on 8 vCPUs (AMD EPYC 9755).", "r²SCAN+rVV10 points that relax a cluster, with the search for lower states, in the DFT code, 3 runs (65 atoms): 329 to 2,429 s each on 16 vCPUs (Intel Xeon).", "r²SCAN+rVV10 points that relax a cluster, with the search for lower states (first steps chosen on PET-OMat-S v1.0.0, corrected to them), in the DFT code (65 atoms): 380 s on 16 vCPUs (AMD EPYC).", "PBEsol points that relax a cluster, with the search for lower states, in the DFT code (65 atoms): 793 s on 16 vCPUs (Intel Xeon).", "rev-vdW-DF2 points that relax a cluster, with the search for lower states, in the DFT code (65 atoms): 472 s on 16 vCPUs (Intel Xeon).", "r²SCAN+rVV10 single points of a cluster lifted off its slab, with the search for lower states, in the DFT code, 2 runs (5 atoms): 98 to 104 s each on 8 vCPUs (AMD EPYC, AMD EPYC 9755).", "PBEsol points that relax a cluster, with the search for lower states (first steps chosen on PET-OMat-S v1.0.0, corrected to them), in the DFT code (65 atoms): 766 s on 16 vCPUs (Intel Xeon).", "rev-vdW-DF2 points that relax a cluster, with the search for lower states (first steps chosen on PET-OMat-S v1.0.0, corrected to them), in the DFT code (65 atoms): 273 s on 16 vCPUs (AMD EPYC)."]}